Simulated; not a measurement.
{"formula": "GaGeBr3", "space_group": "Cmcm", "property": "effective masses", "method": {"name": "r²SCAN+rVV10 without spin–orbit coupling or phonons, as the bare bands' conductivity masses, averaged over each edge's carriers at 300 K", "program": "The DFT code and BoltzTraP2 26.3.1", "known_error": "In our tests against HSE06 with spin–orbit coupling, r²SCAN's mean masses were 8% off for the electrons of 12 semiconductors and 13% off for the holes of nine, which were mostly too light."}, "notes": ["A carrier's mass is the harmonic mean over directions.", "The distance to the next band is the least at one k-point, among the states within 0.1 eV of the edge.", "Coordinates of k are in the reciprocal axes of the conventional cell.", "The remaining notes are on the crystal's structure and ground state.", "The gap of a halide in r²SCAN+rVV10 is typically 25 to 35% too narrow, by our tests."], "structure": {"cell": {"a": 4.054, "b": 13.206, "c": 10.425}, "sites": [["Ga", "4c", 0, 0.2543, 0.25], ["Ge", "4a", 0, 0, 0], ["Br", "4c", 0, 0.9259, 0.25], ["Br", "8f", 0, 0.3609, 0.558]], "relaxed_in": "r²SCAN+rVV10", "starting_structure": "a guess, made by putting other elements into a structure that a learned potential had relaxed, and scaling its cell"}, "values": {"electron_mass_mₑ": 0.4, "electron_masses_by_direction_mₑ": {"along a": 0.21, "along b": 0.46, "along c": 1.4}, "electron_density_of_states_mass_mₑ": 0.54, "effective_density_of_conduction_states_at_300_K_per_cm3": 9.9e+18, "conduction_bottom_at": "zone-boundary point k = (0, 1, 0)", "distance_to_the_next_conduction_band_eV": 0.29, "hole_mass_mₑ": 0.54, "hole_masses_by_direction_mₑ": {"along c": 0.42, "along a": 0.49, "along b": 0.9}, "hole_density_of_states_mass_mₑ": 0.85, "effective_density_of_valence_states_at_300_K_per_cm3": 2e+19, "valence_top_at": "near k = (0.22, 0, 0)", "distance_to_the_next_valence_band_eV": 0.35}, "ground_state": {"method": "r²SCAN+rVV10", "program": "dft", "energy_above_hull_meV_per_atom": 199, "magnetic_order": "none"}, "run_times": {"this_property": ["r²SCAN+rVV10 single point with band energies, 6 runs (10 atoms, 48 k-points): from 4 s (bands at 50 k-points) to 12 s (bands at 320 k-points) on 16 vCPUs, summing to 50 s.", "r²SCAN+rVV10 single point with band energies (10 atoms, 48 k-points, bands at 1 k-point): 9 s on 4 vCPUs (Intel Xeon).", "BoltzTraP2, band interpolation and Boltzmann transport (10 atoms, 4 bands, 684 irreducible k-points): 16 s on 4 vCPUs (AMD EPYC).", "Together these used 15 vCPU-minutes."]}}